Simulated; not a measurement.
{"property": "nucleation of a metal on a surface: a small cluster, flat against heaped", "metal": "Sn", "atoms": 4, "substrate": "4H-SiC(0001), with one H on each top Si atom", "series": ["Sn clusters on 4H-SiC(0001), with one H on each top Si atom, by the number of atoms", "Clusters of 4 atoms on 4H-SiC(0001), with one H on each top Si atom, by the metal", "Clusters of 4 Sn atoms, by the substrate"], "slab": "The slab was cut from the bulk crystal, with 4 bilayers and an H-capped back. The lowest bilayer and its H are held. Its cell has 120 atoms. It ends on a hexagonally stacked bilayer, which is one of this polytype's two sorts of terrace.", "method": "Plane-wave PAW DFT, with a dipole correction, a 2×2 k-mesh and 0.03 eV of Gaussian smearing, from which the energies are extrapolated to none. r²SCAN+rVV10 (cutoff 510 eV) chose the structures. PBEsol (510 eV) and rev-vdW-DF2 (510 eV) relaxed those again wherever they give a value, with no wider search. All are on r²SCAN+rVV10's lattice. HSE06+D3(BJ) (510 eV) gives single points on r²SCAN+rVV10's structures. In the DFT code each final energy had a search for lower electronic states with collinear spins, which doesn't try every magnetic order. There is no spin–orbit, zero-point or thermal term, and no vibrations were calculated. The free atom is in each method's lowest state, which needn't be the real atom's.", "search": "The learned potentials PET-MAD-S v1.6.0 and PET-OMat-S v1.0.0 (with D3) and a third one relaxed 450 random, grown and altered starts, and any that split or came within 4.3 Å of its periodic image was dropped. r²SCAN+rVV10 at 450 eV on a 1×1 k-mesh shifted off Γ began to relax 15 of their low structures, and went on with 7, of which 3 had the full settings. A potential also chose some of the relaxations' steps, but every structure here ends on DFT's own forces (at most 0.06 eV/Å, or 0.08 in the other relaxed methods).", "definitions": "A cluster is heaped if an atom sits on top of others, or stands over 1.2 Å above one and clearly further from the slab, so an upright one counts. Any other is called flat, and can be tilted, puckered or even three-dimensional. Either may be a saddle. One under which a bond of the slab has parted counts apart, as reacted. Reactions, alloying and defects weren't searched for. But for their difference, the energies are of the lower of flat and heaped, and a positive binding is a gain.", "known_errors": "This method missed our own marks against measurements. In r²SCAN+rVV10, dimers' binding on metals had a median error of 47% (0.09 eV; always guessing the measured median gives 34%), too strong in 6 of 14, with the right sign in 10 of 11 changes over 0.1 eV. Lone atoms' binding, nearly all on metals, had a median error of 26% (0.53 eV; always guessing the measured median gives 15%), too strong in 21 of 26, with the right sign in 48 of 62 changes over 0.1 eV. Whether the flat cluster of six is the lower gave the observed wetting in 50 of 59 pairs, and wrongly said 'wets' in 9 and 'does not wet' in 0, while guessing that metals alone are wetted gets 50. No nitride, silica or passivated face was among these. A search of twice the effort from another seed, on 25 random pairs of this sort, ended over 0.1 eV lower for 8 of 129 structures and as much higher for 1 (by at most 1.2 eV, or 11% of that one's binding against free atoms). It found 6 forms that the first hadn't, and missed 3. With a denser mesh (and a metal one layer thicker) or a wider sheet, the binding per atom of 12 clusters of four against free atoms moved by at most 0.09 eV (2%). Heaped less flat moved by at most 0.11 eV (10% of its mean size), but for one case whose new search missed the lowest heap, by 2.0 eV.", "doubts": ["Some of these results are doubtful; see the notes after them."], "energies_eV": {"heaped less flat, for the whole cluster (positive if flat is lower)": {"r²SCAN+rVV10": 0.23, "PBEsol": 0.11, "HSE06+D3(BJ)": 0.42}, "binding per atom, against lone adatoms": {"r²SCAN+rVV10": 1.9, "PBEsol": 2.06, "rev-vdW-DF2": 1.94, "HSE06+D3(BJ)": 1.84}, "binding of the last atom, against a lone adatom": {"r²SCAN+rVV10": 3.17, "PBEsol": 3.44, "rev-vdW-DF2": 3.25}, "binding per atom, against free atoms": {"r²SCAN+rVV10": 2.41, "PBEsol": 2.55, "rev-vdW-DF2": 2.43, "HSE06+D3(BJ)": 2.5}, "binding against two clusters, of 2 and 2 atoms": {"r²SCAN+rVV10": 3.9, "PBEsol": 4.14, "rev-vdW-DF2": 3.79, "HSE06+D3(BJ)": 3.79}}, "agreement_on_the_sign": {"heaped less flat, for the whole cluster (positive if flat is lower)": "all 3 methods agree", "binding per atom, against lone adatoms": "all 4 methods agree"}, "changes_of_form": ["In rev-vdW-DF2 the heaped cluster became flat."], "structures_in_r²SCAN+rVV10": {"surface_cell_ang": [[10.65, 0.0], [-5.33, 9.22]], "flat": {"shape": "planar", "raised_atoms": 0, "distances_between_neighbours_ang": [2.83, 2.83, 2.83, 2.83, 2.97], "each_atom's_nearest_in_the_slab_ang": ["H 2.91", "H 2.85", "H 2.86", "H 2.91"], "heights_over_the_clean_slab's_highest_atom_but_H_ang": [4.39, 4.33, 4.33, 4.38], "largest_move_of_a_slab_atom_but_H_ang": 0.01, "bader_charge_e": 0.06, "atoms'_Hirshfeld_moments_muB": [0.0, 0.0, 0.0, 0.0], "moment_of_the_cell_muB": 0.0, "highest_filled_and_lowest_empty_level_on_the_mesh_from_the_vacuum_eV": [-5.0, -3.75], "binding_within_the_cluster_lifted_off_and_frozen_eV": 9.11, "binding_of_that_frozen_cluster_to_the_slab_eV": 0.53, "distance_to_its_periodic_image_ang": 5.8, "atoms_from_its_middle_ang": ["Sn 1.30 -0.71 0.03", "Sn -1.16 -2.11 -0.03", "Sn -1.30 0.72 -0.03", "Sn 1.16 2.11 0.02"], "nearest_slab_atoms_ang": ["H -1.27 -2.29 -2.87", "H -1.28 0.77 -2.88", "H 1.38 2.30 -2.87", "H 1.38 -0.77 -2.88"]}, "heaped": {"shape": "planar", "raised_atoms": 2, "distances_between_neighbours_ang": [2.82, 2.82, 2.83, 2.83, 2.97], "each_atom's_nearest_in_the_slab_ang": ["H 3.26", "H 5.52", "H 5.16", "H 3.19"], "heights_over_the_clean_slab's_highest_atom_but_H_ang": [4.35, 6.81, 6.49, 4.65], "largest_move_of_a_slab_atom_but_H_ang": 0.01, "bader_charge_e": 0.04, "atoms'_Hirshfeld_moments_muB": [0.0, 0.0, 0.0, 0.0], "moment_of_the_cell_muB": 0.0, "highest_filled_and_lowest_empty_level_on_the_mesh_from_the_vacuum_eV": [-5.13, -3.92], "binding_within_the_cluster_lifted_off_and_frozen_eV": 9.11, "binding_of_that_frozen_cluster_to_the_slab_eV": 0.3, "distance_to_its_periodic_image_ang": 6.7, "atoms_from_its_middle_ang": ["Sn 0.67 0.51 -1.22", "Sn -0.67 -0.50 1.24", "Sn 2.14 -0.61 0.91", "Sn -2.14 0.60 -0.93"], "nearest_slab_atoms_ang": ["H -1.72 0.51 -4.09", "H 0.94 -1.03 -4.09", "H 0.94 2.06 -4.09"]}}, "states_in_HSE06+D3(BJ)": {"flat": {"moment_of_the_cell_muB": 0.0, "highest_filled_and_lowest_empty_level_on_the_mesh_from_the_vacuum_eV": [-5.19, -3.54]}, "heaped": {"moment_of_the_cell_muB": 0.0, "highest_filled_and_lowest_empty_level_on_the_mesh_from_the_vacuum_eV": [-5.35, -3.7]}, "clean slab": {"band_edges_from_the_vacuum_on_a_3x3_mesh_through_Gamma_eV": [-6.5, -3.08]}, "D3's_part_of_heaped_less_flat_which_can_jump_with_coordination_eV": 0.44}, "lone_adatom": {"binding_against_the_free_atom_eV": {"r²SCAN+rVV10": 0.51, "PBEsol": 0.5, "rev-vdW-DF2": 0.49, "HSE06+D3(BJ)": 0.65}, "in_r²SCAN+rVV10": {"each_atom's_nearest_in_the_slab_ang": ["H 2.08"], "heights_over_the_clean_slab's_highest_atom_but_H_ang": [3.54], "largest_move_of_a_slab_atom_but_H_ang": 0.06, "bader_charge_e": 0.04, "atoms'_Hirshfeld_moments_muB": [1.7], "moment_of_the_cell_muB": 2.0, "highest_filled_and_lowest_empty_level_on_the_mesh_from_the_vacuum_eV": [-4.3, -3.63]}}, "free_atom's_unpaired_electrons": {"r²SCAN+rVV10": 2.0, "PBEsol": 2.0, "rev-vdW-DF2": 2.0, "HSE06+D3(BJ)": 2.0}, "clean_slab_in_r²SCAN+rVV10": {"band_edges_from_the_vacuum_on_a_3x3_mesh_through_Gamma_eV": [-6.13, -3.29]}, "other_runs": "Those of the lone adatom, the clean slab and the other references are in this pair's record of two atoms, and each smaller cluster's in its own.", "notes_on_the_results": {"doubts": ["The lone adatom is only metastable. A separate search found one that stretches or opens a bond of the surface, and is more strongly bound by 0.84 eV in PBEsol (63% of its binding), 0.73 eV in rev-vdW-DF2 (60% of its binding) and 0.62 eV in r²SCAN+rVV10 (55% of its binding).", "The program questioned the state or energy of the free atom in PBEsol (fractionally_occupied_shell) and the free atom in rev-vdW-DF2 (fractionally_occupied_shell)."]}, "run_times": ["relaxations with a learned potential, and not DFT, 5 runs (124 atoms): 1 to 17 s each on one shared H100.", "search for a cluster's structures on the learned potential PET-MAD-S v1.6.0 (124 atoms): 451 s on 8 vCPUs (Intel Xeon).", "search for a cluster's structures on the learned potential PET-OMat-S v1.0.0 (124 atoms): 534 s on 8 vCPUs (AMD EPYC).", "r²SCAN+rVV10 points of a first look at a cluster, in the DFT code, 6 runs (124 atoms): 11 s each on one H100.", "r²SCAN+rVV10 points of a first look at a cluster (first steps chosen on PET-MAD-S v1.6.0, corrected to them), in the DFT code, 6 runs (124 atoms): 19 to 30 s each on one H100.", "r²SCAN+rVV10 points of a first look at a cluster (first steps chosen on PET-OMat-S v1.0.0, corrected to them), in the DFT code, 3 runs (124 atoms): 18 s each on one H100.", "r²SCAN+rVV10 points that relax a cluster, in the DFT code (124 atoms): 16 s on one H100.", "r²SCAN+rVV10 points that relax a cluster (first steps chosen on PET-MAD-S v1.6.0, corrected to them), in the DFT code (124 atoms): 15 s on one H100.", "r²SCAN+rVV10 points that relax a cluster, with the search for lower states, in the DFT code (124 atoms): 17 s on one H100.", "r²SCAN+rVV10 points that relax a cluster, with the search for lower states (first steps chosen on PET-MAD-S v1.6.0, corrected to them), in the DFT code, 2 runs (124 atoms): 28 to 48 s each on one H100.", "PBEsol points that relax a cluster, with the search for lower states, in the DFT code (124 atoms): 14 s on one H100.", "rev-vdW-DF2 points that relax a cluster, with the search for lower states, in the DFT code (124 atoms): 16 s on one H100.", "HSE06+D3(BJ) single point of a cluster on its slab, with the search for lower states, in the DFT code, 2 runs (124 atoms): 34 to 37 s each on one H100.", "r²SCAN+rVV10 single points of a cluster lifted off its slab, with the search for lower states, in the DFT code, 2 runs (4 atoms): 10 to 11 s each on one H100.", "PBEsol points that relax a cluster, with the search for lower states (first steps chosen on PET-MAD-S v1.6.0, corrected to them), in the DFT code (124 atoms): 21 s on one H100.", "rev-vdW-DF2 points that relax a cluster, with the search for lower states (first steps chosen on PET-MAD-S v1.6.0, corrected to them), in the DFT code (124 atoms): 51 s on one H100."]}